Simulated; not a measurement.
{"series": "Thermal ALD on δ-Ni₂Si(100) with SiH3Cl", "what_changes": "the metal's precursor", "about": "These values are gathered from the members' own records, and the series may have further members that aren't given here. A pair of members is compared in the methods that have both. The methods disagree on it if two put it in opposite orders, each by more than any stated margin, and it's otherwise too close to tell if one is within that margin. Signs are counted likewise. A percentage is null where the mean size is within the margin. Agreement between methods doesn't show that they're right.", "quantities": [{"quantity": "the lowest temperature at which the film grows, limited or not, in K", "methods_and_checks": ["Our own mean-field simulations of thermal ALD on one face of the film, every 25 °C from 50 to 650 °C, with rate constants from plane-wave DFT: rev-vdW-DF2's structures and vibrations, and each functional's single points. Doses are 10 Pa of the precursor for 2 s and 100 Pa of each co-reactant for 10 s. optB88-vdW is close kin to rev-vdW-DF2, and RPBE has no dispersion, which can give a molecule a false barrier to landing. The model has only the film's own surface and buries free carbon only where a quantity says so, so it can miss the decomposition that ends a real window. It assumes that by-products never return, so that an uphill cycle can run, that a dose of Si or B limits itself, and that just one layer of a compound film can react in a cycle, and mixes freely. It also assumes that H and a co-reactant's own species don't crowd the precursor's, though in DFT's layers they do. Many windows rest on that, so a note gives rev-vdW-DF2's value with shared crowding where it differs. Each cycle has its own list of steps, whose choice can change a carbon-bearing precursor's growth hundreds of times, and decide whether there is any. A full layer can jam, since a step's products need their whole size in it, which can give a false lack of growth. Growth can be very sensitive to those sizes: making one residue 7% smaller cut one cycle's a hundredfold, and giving fragments that differ only in H their own sizes, in place of one, moved some onsets by over 200 K, in several functionals alike. Growth counts as the film's where it's near its composition, the precursor doesn't go on depositing with its residues, and no one foreign solid stays favoured, with over one atom a nm² of its foreign elements on the face, through all the doses (in unlimited growth, the precursor's) of the last cycle, or of most of the last ones where they swing. One usually is after some dose, so a real film may be impure. Growth doesn't count as self-limited where a longer dose of the precursor, or of a co-reactant with Al or Zn, was found to raise the deposit steeply, to several layers. All four functionals put every checked deposition from a halide, a carbonyl or RuO4 too far uphill, by about half of its enthalpy's mean size, so a lack of growth, or etching, may be false even where they agree. This model missed our pass mark against published processes (70% of each outcome right, and temperatures within 50 K, better than guessing their median and 75% in order). So did an earlier version, whose cases guided its changes. It ran at its own doses, on flat faces, and is fitted to no case, but wasn't built blind to any. Growth counted, self-limited or not, at any temperature that the paper tried, unless one foreign solid stayed favoured. The figures are rev-vdW-DF2's. Its new cases are too few for a pass. Of 6 processes that grew the metal, it grew it in 3, but all of those are just old cases with one more dose. In 6 that grew an oxide or a nitride, it grew no metal, but nothing else either. For 7 precursors, its temperatures of decomposition were a mean 219 K from the published ones (42% of the absolute temperature; +162 K with its sign), or 120 K (23%; +40 K) if their carbon can become graphite, against 85 K for guessing their median. Many of the published ones are only upper bounds, and one is disputed. On the old cases, which are no test of the changes, it grew the metal in 19 of the 24 that did (RPBE in 4, and rev-vdW-DF2 in 2 if every adsorbate crowds every other), and wrongly in 3 of the 11 that didn't. It was off by 78 K (16%; +58 K) in 18 lowest reported temperatures of growth, against 47 K for guessing, and by 267 K (50%; +255 K) in 8 of decomposition, or 126 K (24%; +37 K) with graphite, against 86 K. Temperatures outside 50 to 650 °C count as those ends, and without graphite 9 of the 15 precursors didn't decompose below 650 °C. Most of the processes that grew the metal burn the ligands of Ru, Rh or Ir, and none confirms the model's growth from a chloride, or of a silicide or an aluminide. The model also missed our pass mark on published processes for Co, Cu, Ni, Pt, W and four nitrides, with no silicide or aluminide among them. They were listed beforehand, but the model was then changed after runs on closely related cycles, and a few weren't calculated. In rev-vdW-DF2 it grew the metal in 13 of 15 that did (7 if every adsorbate crowds every other, and 4 in RPBE), though two of those were only a Cu precursor's own decomposition. The count stayed at 13 until more of nitrogen's steps were added, which made it 14, but that came after these results had been seen, so the gain is no test. It grew the metal in just 2 of 12 more that had been set aside as poorer tests. It grew a conducting nitride in 2 of 10 that did, and only from 450 °C. Of 28 that gave an oxide, another nitride or nothing, it wrongly grew the conductor in 11 (4 with that crowding), and nothing in 14. With O₂ or O₃ as the only co-reactant, all 12 processes of Co, Cu, Ni and W really gave oxides, but it gave the metal in 7. It was off by a mean 122 K (23% of the absolute temperature; +89 K with its sign) in 11 lowest reported temperatures of growth, most of all on the nitrides, against 79 K for guessing their median. In 11 temperatures of decomposition, many only bounds and none on Cu or Ni, it was off by 264 K (51%; +264 K), or 135 K (26%; +84 K) with graphite, against 66 K. Those figures count as 650 °C the 2 that didn't grow below that, and the 7 that didn't decompose (1 with graphite)."], "members": [{"member": "Ni(CH2CHCH2)2", "note": "None up to 923 K in rev-vdW-DF2, r²SCAN+rVV10, optB88-vdW and RPBE. The cycles already deposit from 448 K in r²SCAN+rVV10 (solid C) and 423 K in optB88-vdW (solid C), and only the favouring of that solid keeps this from counting. How much of it would form wasn't calculated. Any metal from the precursor by itself grows at this compound face's rates, though it would soon cover the face, so such growth may be false. At 225 °C in optB88-vdW the deposit rises in step with the precursor's dose, though the precursor alone deposits almost nothing. That run has only the shared steps, and may crowd the precursor's own O, N or Si differently, so either result may be false. As the precursor lands, a ligand already lets go of much of its hold on the metal, so its binding includes that, and its first barriers aren't those of the whole molecule. Whether a search finds such a form is partly chance, and can make similar precursors' binding differ by over 2 eV. The precursor's carbon has no sink in the model's main runs, so any that stays shuts the face, and limits the growth by assumption. A lack of deposition by the precursor alone, or a window's upper end, is therefore no sign that it's stable. In the other limit, if its carbon can also become graphite with no barrier, which may be too easy, the precursor alone first goes on depositing at 125 °C in rev-vdW-DF2. Only bare C atoms and chains become graphite, so any other fragments can jam the face, and delay that by over 100 K. Growth counts as self-limited at 150 to 200 °C in optB88-vdW, though it's unlimited at a lower temperature. Only thresholds tell the two apart, so it may still rise in step with the dose. At 150 °C in optB88-vdW the cycles don't settle, but swing, and their mean is given. Such swings need the model's uniform layer, and may not be real. In rev-vdW-DF2 at 225 to 300 °C a dose converts or removes nearly all of the main solid in the one layer within reach, so with a deeper reach it might go on. Near or below the simulated amounts of Si* and SiCl*, DFT's layers rebuild the face or react, so their saturation is unsure, and a real face may go on reacting."}, {"member": "Ni(CH2CHCH2)Cp", "note": "None up to 923 K in rev-vdW-DF2, r²SCAN+rVV10, optB88-vdW and RPBE. Any metal from the precursor by itself grows at this compound face's rates, though it would soon cover the face, so such growth may be false. As the precursor lands, a ligand already lets go of much of its hold on the metal, so its binding includes that, and its first barriers aren't those of the whole molecule. Whether a search finds such a form is partly chance, and can make similar precursors' binding differ by over 2 eV. The precursor's carbon has no sink in the model's main runs, so any that stays shuts the face, and limits the growth by assumption. A lack of deposition by the precursor alone, or a window's upper end, is therefore no sign that it's stable. In the other limit, if its carbon can also become graphite with no barrier, which may be too easy, the precursor alone first goes on depositing at 475 °C in rev-vdW-DF2. Only bare C atoms and chains become graphite, so any other fragments can jam the face, and delay that by over 100 K. Near or below the simulated amounts of Si* and SiCl*, DFT's layers rebuild the face or react, so their saturation is unsure, and a real face may go on reacting."}, {"member": "Ni(CO)4", "note": "None up to 923 K in rev-vdW-DF2, r²SCAN+rVV10 and optB88-vdW. Any metal from the precursor by itself grows at this compound face's rates, though it would soon cover the face, so such growth may be false. The precursor's carbon has no sink in the model's main runs, so any that stays shuts the face, and limits the growth by assumption. A lack of deposition by the precursor alone, or a window's upper end, is therefore no sign that it's stable. In the other limit, if its carbon can also become graphite with no barrier, which may be too easy, the precursor alone first goes on depositing at 50 °C in rev-vdW-DF2. Only bare C atoms and chains become graphite, so any other fragments can jam the face, and delay that by over 100 K. Near or below the simulated amounts of Si* and SiCl*, DFT's layers rebuild the face or react, so their saturation is unsure, and a real face may go on reacting.", "RPBE": 423.0}, {"member": "Ni(EtCp)2", "note": "None up to 923 K in rev-vdW-DF2, r²SCAN+rVV10, optB88-vdW and RPBE. The cycles already deposit from 473 K in rev-vdW-DF2 (solid C), and only the favouring of that solid keeps this from counting. How much of it would form wasn't calculated. Any metal from the precursor by itself grows at this compound face's rates, though it would soon cover the face, so such growth may be false. At 600 to 625 °C in rev-vdW-DF2 the deposit rises in step with the precursor's dose, though the precursor alone deposits almost nothing. That run has only the shared steps, and may crowd the precursor's own O, N or Si differently, so either result may be false. The precursor's carbon has no sink in the model's main runs, so any that stays shuts the face, and limits the growth by assumption. A lack of deposition by the precursor alone, or a window's upper end, is therefore no sign that it's stable. In the other limit, if its carbon can also become graphite with no barrier, which may be too easy, the precursor alone first goes on depositing at 225 °C in rev-vdW-DF2. Only bare C atoms and chains become graphite, so any other fragments can jam the face, and delay that by over 100 K. Growth counts as self-limited at 425 to 550 °C in rev-vdW-DF2, though it's unlimited at a lower temperature. Only thresholds tell the two apart, so it may still rise in step with the dose. At 250 °C in rev-vdW-DF2 the cycles don't settle, but swing, and their mean is given. Such swings need the model's uniform layer, and may not be real. Near or below the simulated amounts of Si* and SiCl*, DFT's layers rebuild the face or react, so their saturation is unsure, and a real face may go on reacting."}, {"member": "Ni(Me-amd)2", "note": "None up to 923 K in rev-vdW-DF2, r²SCAN+rVV10 and optB88-vdW. With shared crowding, 373 K. The cycles already deposit from 448 K in rev-vdW-DF2 (solid Si3N4) and 523 K in r²SCAN+rVV10 (solid C), and only the favouring of that solid keeps this from counting. How much of it would form wasn't calculated. Any metal from the precursor by itself grows at this compound face's rates, though it would soon cover the face, so such growth may be false. As the precursor lands, a ligand already lets go of much of its hold on the metal, so its binding includes that, and its first barriers aren't those of the whole molecule. Whether a search finds such a form is partly chance, and can make similar precursors' binding differ by over 2 eV. The precursor's carbon has no sink in the model's main runs, so any that stays shuts the face, and limits the growth by assumption. A lack of deposition by the precursor alone, or a window's upper end, is therefore no sign that it's stable. In the other limit, if its carbon can also become graphite with no barrier, which may be too easy, the precursor alone first goes on depositing at 50 °C in rev-vdW-DF2. Only bare C atoms and chains become graphite, so any other fragments can jam the face, and delay that by over 100 K. Near or below the simulated amounts of Si* and SiCl*, DFT's layers rebuild the face or react, so their saturation is unsure, and a real face may go on reacting.", "RPBE": 498.0}, {"member": "Ni(PF3)4", "note": "None up to 923 K in rev-vdW-DF2, r²SCAN+rVV10, optB88-vdW and RPBE. Any metal from the precursor by itself grows at this compound face's rates, though it would soon cover the face, so such growth may be false. Near or below the simulated amounts of F*, Si* and SiCl*, DFT's layers rebuild the face or react, so their saturation is unsure, and a real face may go on reacting."}, {"member": "Ni(dmap)2", "note": "None up to 923 K in rev-vdW-DF2, r²SCAN+rVV10, optB88-vdW and RPBE. Any metal from the precursor by itself grows at this compound face's rates, though it would soon cover the face, so such growth may be false. The precursor's carbon has no sink in the model's main runs, so any that stays shuts the face, and limits the growth by assumption. A lack of deposition by the precursor alone, or a window's upper end, is therefore no sign that it's stable. In the other limit, if its carbon can also become graphite with no barrier, which may be too easy, the precursor alone first goes on depositing at 425 °C in rev-vdW-DF2. Only bare C atoms and chains become graphite, so any other fragments can jam the face, and delay that by over 100 K. Near or below the simulated amounts of Si* and SiCl*, DFT's layers rebuild the face or react, so their saturation is unsure, and a real face may go on reacting."}, {"member": "Ni(iPr-amd)2", "note": "None up to 923 K in rev-vdW-DF2, r²SCAN+rVV10, optB88-vdW and RPBE. The cycles already deposit from 398 K in rev-vdW-DF2 (solid C) and 448 K in optB88-vdW (solid C), and only the favouring of that solid keeps this from counting. How much of it would form wasn't calculated. Any metal from the precursor by itself grows at this compound face's rates, though it would soon cover the face, so such growth may be false. The precursor's carbon has no sink in the model's main runs, so any that stays shuts the face, and limits the growth by assumption. A lack of deposition by the precursor alone, or a window's upper end, is therefore no sign that it's stable. In the other limit, if its carbon can also become graphite with no barrier, which may be too easy, the precursor alone first goes on depositing at 200 °C in rev-vdW-DF2. Only bare C atoms and chains become graphite, so any other fragments can jam the face, and delay that by over 100 K. Growth counts as self-limited at 175 to 200 °C in optB88-vdW, though it's unlimited at a lower temperature. Only thresholds tell the two apart, so it may still rise in step with the dose. At 100, 150 to 200 and 300 °C in optB88-vdW the cycles don't settle, but swing, and their mean is given. Such swings need the model's uniform layer, and may not be real. In rev-vdW-DF2 at 175 to 300 °C a dose converts or removes nearly all of the main solid in the one layer within reach, so with a deeper reach it might go on. Near or below the simulated amounts of Si* and SiCl*, DFT's layers rebuild the face or react, so their saturation is unsure, and a real face may go on reacting."}, {"member": "Ni(iPr-dad)2", "note": "None up to 923 K in rev-vdW-DF2, r²SCAN+rVV10, optB88-vdW and RPBE. The cycles already deposit from 473 K in rev-vdW-DF2 (solid C), and only the favouring of that solid keeps this from counting. How much of it would form wasn't calculated. Any metal from the precursor by itself grows at this compound face's rates, though it would soon cover the face, so such growth may be false. At 250 to 275 °C in optB88-vdW the deposit rises in step with the precursor's dose, though the precursor alone deposits almost nothing. That run has only the shared steps, and may crowd the precursor's own O, N or Si differently, so either result may be false. The precursor's carbon has no sink in the model's main runs, so any that stays shuts the face, and limits the growth by assumption. A lack of deposition by the precursor alone, or a window's upper end, is therefore no sign that it's stable. In the other limit, if its carbon can also become graphite with no barrier, which may be too easy, the precursor alone first goes on depositing at 225 °C in rev-vdW-DF2. Only bare C atoms and chains become graphite, so any other fragments can jam the face, and delay that by over 100 K. Growth counts as self-limited at 525 to 650 °C in r²SCAN+rVV10; 225 °C in optB88-vdW, though it's unlimited at a lower temperature. Only thresholds tell the two apart, so it may still rise in step with the dose. Near or below the simulated amounts of Si* and SiCl*, DFT's layers rebuild the face or react, so their saturation is unsure, and a real face may go on reacting."}, {"member": "Ni(tmeda)Cl2", "note": "None up to 923 K in rev-vdW-DF2, r²SCAN+rVV10, optB88-vdW and RPBE. With shared crowding, 348 K. Any metal from the precursor by itself grows at this compound face's rates, though it would soon cover the face, so such growth may be false. The precursor's carbon has no sink in the model's main runs, so any that stays shuts the face, and limits the growth by assumption. A lack of deposition by the precursor alone, or a window's upper end, is therefore no sign that it's stable. In the other limit, if its carbon can also become graphite with no barrier, which may be too easy, the precursor alone first goes on depositing at 350 °C in rev-vdW-DF2. Only bare C atoms and chains become graphite, so any other fragments can jam the face, and delay that by over 100 K. NiCl2 leaves as fast as its vapour pressure in the model allows at 350 to 375 °C in r²SCAN+rVV10. That rate is an upper bound, and the pressure can be several powers of ten off, so any etching, onset or end of growth there is unsure. Each functional takes free Ni(tmeda)Cl2 at its own lowest spin, with 0 unpaired electrons in rev-vdW-DF2, but 2 in r²SCAN+rVV10 and 2 in RPBE. On the face they all began from rev-vdW-DF2's spin, so one that favours another may bind it too weakly, by up to several tenths of an eV. In rev-vdW-DF2 at 50 to 400 °C a dose converts or removes nearly all of the main solid in the one layer within reach, so with a deeper reach it might go on. Near or below the simulated amounts of Si*, DFT's layers rebuild the face or react, so their saturation is unsure, and a real face may go on reacting."}, {"member": "NiCl2", "note": "None up to 923 K in rev-vdW-DF2, r²SCAN+rVV10, optB88-vdW and RPBE. With shared crowding, 348 K. For this halide the functionals may err downhill. rev-vdW-DF2's enthalpy of NiCl2(g) → Ni(s) + Cl2(g) at 25 °C is 0.29 eV, 63% under CCSD(T)'s 0.78 (which uses the metal's measured sublimation), and optB88-vdW's is near it. So their growth, above all by the precursor alone, may be false or begin too cold. Any metal from the precursor by itself grows at this compound face's rates, though it would soon cover the face, so such growth may be false. In rev-vdW-DF2 NiCl2's dose is over 10,000 times its vapour pressure at 50 to 275 °C, so it would probably just condense there. The model doesn't let it, so any growth there may be false. Growth counts as self-limited at 450 to 650 °C in RPBE, though it's unlimited at a lower temperature. Only thresholds tell the two apart, so it may still rise in step with the dose. In rev-vdW-DF2 at 50 to 400 °C a dose converts or removes nearly all of the main solid in the one layer within reach, so with a deeper reach it might go on. Near or below the simulated amounts of Si*, DFT's layers rebuild the face or react, so their saturation is unsure, and a real face may go on reacting."}, {"member": "NiCp(NO)", "note": "None up to 923 K in rev-vdW-DF2, r²SCAN+rVV10, optB88-vdW and RPBE. As the precursor lands, a ligand already lets go of much of its hold on the metal, so its binding includes that, and its first barriers aren't those of the whole molecule. Whether a search finds such a form is partly chance, and can make similar precursors' binding differ by over 2 eV. The precursor's carbon has no sink in the model's main runs, so any that stays shuts the face, and limits the growth by assumption. A lack of deposition by the precursor alone, or a window's upper end, is therefore no sign that it's stable. In the other limit, if its carbon can also become graphite with no barrier, which may be too easy, the precursor alone first goes on depositing at 475 °C in rev-vdW-DF2. Only bare C atoms and chains become graphite, so any other fragments can jam the face, and delay that by over 100 K. Near or below the simulated amounts of Si* and SiCl*, DFT's layers rebuild the face or react, so their saturation is unsure, and a real face may go on reacting."}, {"member": "NiCp2", "note": "None up to 923 K in rev-vdW-DF2, r²SCAN+rVV10, optB88-vdW and RPBE. The precursor's carbon has no sink in the model's main runs, so any that stays shuts the face, and limits the growth by assumption. A lack of deposition by the precursor alone, or a window's upper end, is therefore no sign that it's stable. In the other limit, if its carbon can also become graphite with no barrier, which may be too easy, the precursor alone first goes on depositing at 450 °C in rev-vdW-DF2. Only bare C atoms and chains become graphite, so any other fragments can jam the face, and delay that by over 100 K. Near or below the simulated amounts of Si* and SiCl*, DFT's layers rebuild the face or react, so their saturation is unsure, and a real face may go on reacting."}]}, {"quantity": "the lowest temperature at which the precursor by itself goes on depositing its metal, or a carbide, nitride, oxide or phosphide of it, in K", "methods_and_checks": ["Our own mean-field simulations of thermal ALD on one face of the film, every 25 °C from 50 to 650 °C, with rate constants from plane-wave DFT: rev-vdW-DF2's structures and vibrations, and each functional's single points. Doses are 10 Pa of the precursor for 2 s and 100 Pa of each co-reactant for 10 s. optB88-vdW is close kin to rev-vdW-DF2, and RPBE has no dispersion, which can give a molecule a false barrier to landing. The model has only the film's own surface and buries free carbon only where a quantity says so, so it can miss the decomposition that ends a real window. It assumes that by-products never return, so that an uphill cycle can run, that a dose of Si or B limits itself, and that just one layer of a compound film can react in a cycle, and mixes freely. It also assumes that H and a co-reactant's own species don't crowd the precursor's, though in DFT's layers they do. Many windows rest on that, so a note gives rev-vdW-DF2's value with shared crowding where it differs. Each cycle has its own list of steps, whose choice can change a carbon-bearing precursor's growth hundreds of times, and decide whether there is any. A full layer can jam, since a step's products need their whole size in it, which can give a false lack of growth. Growth can be very sensitive to those sizes: making one residue 7% smaller cut one cycle's a hundredfold, and giving fragments that differ only in H their own sizes, in place of one, moved some onsets by over 200 K, in several functionals alike. Growth counts as the film's where it's near its composition, the precursor doesn't go on depositing with its residues, and no one foreign solid stays favoured, with over one atom a nm² of its foreign elements on the face, through all the doses (in unlimited growth, the precursor's) of the last cycle, or of most of the last ones where they swing. One usually is after some dose, so a real film may be impure. Growth doesn't count as self-limited where a longer dose of the precursor, or of a co-reactant with Al or Zn, was found to raise the deposit steeply, to several layers. All four functionals put every checked deposition from a halide, a carbonyl or RuO4 too far uphill, by about half of its enthalpy's mean size, so a lack of growth, or etching, may be false even where they agree. This model missed our pass mark against published processes (70% of each outcome right, and temperatures within 50 K, better than guessing their median and 75% in order). So did an earlier version, whose cases guided its changes. It ran at its own doses, on flat faces, and is fitted to no case, but wasn't built blind to any. Growth counted, self-limited or not, at any temperature that the paper tried, unless one foreign solid stayed favoured. The figures are rev-vdW-DF2's. Its new cases are too few for a pass. Of 6 processes that grew the metal, it grew it in 3, but all of those are just old cases with one more dose. In 6 that grew an oxide or a nitride, it grew no metal, but nothing else either. For 7 precursors, its temperatures of decomposition were a mean 219 K from the published ones (42% of the absolute temperature; +162 K with its sign), or 120 K (23%; +40 K) if their carbon can become graphite, against 85 K for guessing their median. Many of the published ones are only upper bounds, and one is disputed. On the old cases, which are no test of the changes, it grew the metal in 19 of the 24 that did (RPBE in 4, and rev-vdW-DF2 in 2 if every adsorbate crowds every other), and wrongly in 3 of the 11 that didn't. It was off by 78 K (16%; +58 K) in 18 lowest reported temperatures of growth, against 47 K for guessing, and by 267 K (50%; +255 K) in 8 of decomposition, or 126 K (24%; +37 K) with graphite, against 86 K. Temperatures outside 50 to 650 °C count as those ends, and without graphite 9 of the 15 precursors didn't decompose below 650 °C. Most of the processes that grew the metal burn the ligands of Ru, Rh or Ir, and none confirms the model's growth from a chloride, or of a silicide or an aluminide. The model also missed our pass mark on published processes for Co, Cu, Ni, Pt, W and four nitrides, with no silicide or aluminide among them. They were listed beforehand, but the model was then changed after runs on closely related cycles, and a few weren't calculated. In rev-vdW-DF2 it grew the metal in 13 of 15 that did (7 if every adsorbate crowds every other, and 4 in RPBE), though two of those were only a Cu precursor's own decomposition. The count stayed at 13 until more of nitrogen's steps were added, which made it 14, but that came after these results had been seen, so the gain is no test. It grew the metal in just 2 of 12 more that had been set aside as poorer tests. It grew a conducting nitride in 2 of 10 that did, and only from 450 °C. Of 28 that gave an oxide, another nitride or nothing, it wrongly grew the conductor in 11 (4 with that crowding), and nothing in 14. With O₂ or O₃ as the only co-reactant, all 12 processes of Co, Cu, Ni and W really gave oxides, but it gave the metal in 7. It was off by a mean 122 K (23% of the absolute temperature; +89 K with its sign) in 11 lowest reported temperatures of growth, most of all on the nitrides, against 79 K for guessing their median. In 11 temperatures of decomposition, many only bounds and none on Cu or Ni, it was off by 264 K (51%; +264 K), or 135 K (26%; +84 K) with graphite, against 66 K. Those figures count as 650 °C the 2 that didn't grow below that, and the 7 that didn't decompose (1 with graphite)."], "members": [{"member": "Ni(CH2CHCH2)2", "note": "With shared crowding, 323 K. Any metal from the precursor by itself grows at this compound face's rates, though it would soon cover the face, so such growth may be false. At 225 °C in optB88-vdW the deposit rises in step with the precursor's dose, though the precursor alone deposits almost nothing. That run has only the shared steps, and may crowd the precursor's own O, N or Si differently, so either result may be false. As the precursor lands, a ligand already lets go of much of its hold on the metal, so its binding includes that, and its first barriers aren't those of the whole molecule. Whether a search finds such a form is partly chance, and can make similar precursors' binding differ by over 2 eV. The precursor's carbon has no sink in the model's main runs, so any that stays shuts the face, and limits the growth by assumption. A lack of deposition by the precursor alone, or a window's upper end, is therefore no sign that it's stable. In the other limit, if its carbon can also become graphite with no barrier, which may be too easy, the precursor alone first goes on depositing at 125 °C in rev-vdW-DF2. Only bare C atoms and chains become graphite, so any other fragments can jam the face, and delay that by over 100 K.", "rev-vdW-DF2": 398.0, "r²SCAN+rVV10": 423.0, "optB88-vdW": 398.0, "RPBE": 373.0}, {"member": "Ni(CH2CHCH2)Cp", "note": "No temperature can be given in rev-vdW-DF2, optB88-vdW and RPBE. With shared crowding, 673 K. Any metal from the precursor by itself grows at this compound face's rates, though it would soon cover the face, so such growth may be false. As the precursor lands, a ligand already lets go of much of its hold on the metal, so its binding includes that, and its first barriers aren't those of the whole molecule. Whether a search finds such a form is partly chance, and can make similar precursors' binding differ by over 2 eV. The precursor's carbon has no sink in the model's main runs, so any that stays shuts the face, and limits the growth by assumption. A lack of deposition by the precursor alone, or a window's upper end, is therefore no sign that it's stable. In the other limit, if its carbon can also become graphite with no barrier, which may be too easy, the precursor alone first goes on depositing at 475 °C in rev-vdW-DF2. Only bare C atoms and chains become graphite, so any other fragments can jam the face, and delay that by over 100 K.", "r²SCAN+rVV10": 873.0}, {"member": "Ni(CO)4", "note": "Perhaps lower in rev-vdW-DF2, r²SCAN+rVV10, optB88-vdW and RPBE. Any metal from the precursor by itself grows at this compound face's rates, though it would soon cover the face, so such growth may be false. The precursor's carbon has no sink in the model's main runs, so any that stays shuts the face, and limits the growth by assumption. A lack of deposition by the precursor alone, or a window's upper end, is therefore no sign that it's stable. In the other limit, if its carbon can also become graphite with no barrier, which may be too easy, the precursor alone first goes on depositing at 50 °C in rev-vdW-DF2. Only bare C atoms and chains become graphite, so any other fragments can jam the face, and delay that by over 100 K.", "rev-vdW-DF2": 323.0, "r²SCAN+rVV10": 323.0, "optB88-vdW": 323.0, "RPBE": 323.0}, {"member": "Ni(EtCp)2", "note": "No temperature can be given in r²SCAN+rVV10 and RPBE. Any metal from the precursor by itself grows at this compound face's rates, though it would soon cover the face, so such growth may be false. At 600 to 625 °C in rev-vdW-DF2 the deposit rises in step with the precursor's dose, though the precursor alone deposits almost nothing. That run has only the shared steps, and may crowd the precursor's own O, N or Si differently, so either result may be false. The precursor's carbon has no sink in the model's main runs, so any that stays shuts the face, and limits the growth by assumption. A lack of deposition by the precursor alone, or a window's upper end, is therefore no sign that it's stable. In the other limit, if its carbon can also become graphite with no barrier, which may be too easy, the precursor alone first goes on depositing at 225 °C in rev-vdW-DF2. Only bare C atoms and chains become graphite, so any other fragments can jam the face, and delay that by over 100 K.", "rev-vdW-DF2": 498.0, "optB88-vdW": 498.0}, {"member": "Ni(Me-amd)2", "note": "Perhaps lower in rev-vdW-DF2, r²SCAN+rVV10, optB88-vdW and RPBE. Any metal from the precursor by itself grows at this compound face's rates, though it would soon cover the face, so such growth may be false. As the precursor lands, a ligand already lets go of much of its hold on the metal, so its binding includes that, and its first barriers aren't those of the whole molecule. Whether a search finds such a form is partly chance, and can make similar precursors' binding differ by over 2 eV. The precursor's carbon has no sink in the model's main runs, so any that stays shuts the face, and limits the growth by assumption. A lack of deposition by the precursor alone, or a window's upper end, is therefore no sign that it's stable. In the other limit, if its carbon can also become graphite with no barrier, which may be too easy, the precursor alone first goes on depositing at 50 °C in rev-vdW-DF2. Only bare C atoms and chains become graphite, so any other fragments can jam the face, and delay that by over 100 K.", "rev-vdW-DF2": 323.0, "r²SCAN+rVV10": 323.0, "optB88-vdW": 323.0, "RPBE": 323.0}, {"member": "Ni(PF3)4", "note": "None up to 923 K in RPBE. Perhaps lower in r²SCAN+rVV10. Any metal from the precursor by itself grows at this compound face's rates, though it would soon cover the face, so such growth may be false. Near or below the simulated amounts of F*, DFT's layers rebuild the face or react, so their saturation is unsure, and a real face may go on reacting.", "rev-vdW-DF2": 348.0, "r²SCAN+rVV10": 323.0, "optB88-vdW": 348.0}, {"member": "Ni(dmap)2", "note": "No temperature can be given in RPBE. With shared crowding, 323 K. Any metal from the precursor by itself grows at this compound face's rates, though it would soon cover the face, so such growth may be false. The precursor's carbon has no sink in the model's main runs, so any that stays shuts the face, and limits the growth by assumption. A lack of deposition by the precursor alone, or a window's upper end, is therefore no sign that it's stable. In the other limit, if its carbon can also become graphite with no barrier, which may be too easy, the precursor alone first goes on depositing at 425 °C in rev-vdW-DF2. Only bare C atoms and chains become graphite, so any other fragments can jam the face, and delay that by over 100 K.", "rev-vdW-DF2": 698.0, "r²SCAN+rVV10": 748.0, "optB88-vdW": 723.0}, {"member": "Ni(iPr-amd)2", "note": "No temperature can be given in RPBE. Perhaps lower in optB88-vdW. With shared crowding, 323 K. Any metal from the precursor by itself grows at this compound face's rates, though it would soon cover the face, so such growth may be false. The precursor's carbon has no sink in the model's main runs, so any that stays shuts the face, and limits the growth by assumption. A lack of deposition by the precursor alone, or a window's upper end, is therefore no sign that it's stable. In the other limit, if its carbon can also become graphite with no barrier, which may be too easy, the precursor alone first goes on depositing at 200 °C in rev-vdW-DF2. Only bare C atoms and chains become graphite, so any other fragments can jam the face, and delay that by over 100 K.", "rev-vdW-DF2": 473.0, "r²SCAN+rVV10": 548.0, "optB88-vdW": 323.0}, {"member": "Ni(iPr-dad)2", "note": "No temperature can be given in RPBE. With shared crowding, 523 K. Any metal from the precursor by itself grows at this compound face's rates, though it would soon cover the face, so such growth may be false. At 250 to 275 °C in optB88-vdW the deposit rises in step with the precursor's dose, though the precursor alone deposits almost nothing. That run has only the shared steps, and may crowd the precursor's own O, N or Si differently, so either result may be false. The precursor's carbon has no sink in the model's main runs, so any that stays shuts the face, and limits the growth by assumption. A lack of deposition by the precursor alone, or a window's upper end, is therefore no sign that it's stable. In the other limit, if its carbon can also become graphite with no barrier, which may be too easy, the precursor alone first goes on depositing at 225 °C in rev-vdW-DF2. Only bare C atoms and chains become graphite, so any other fragments can jam the face, and delay that by over 100 K.", "rev-vdW-DF2": 498.0, "r²SCAN+rVV10": 548.0, "optB88-vdW": 473.0}, {"member": "Ni(tmeda)Cl2", "note": "With shared crowding, 673 K. Any metal from the precursor by itself grows at this compound face's rates, though it would soon cover the face, so such growth may be false. The precursor's carbon has no sink in the model's main runs, so any that stays shuts the face, and limits the growth by assumption. A lack of deposition by the precursor alone, or a window's upper end, is therefore no sign that it's stable. In the other limit, if its carbon can also become graphite with no barrier, which may be too easy, the precursor alone first goes on depositing at 350 °C in rev-vdW-DF2. Only bare C atoms and chains become graphite, so any other fragments can jam the face, and delay that by over 100 K. NiCl2 leaves as fast as its vapour pressure in the model allows at 350 to 375 °C in r²SCAN+rVV10. That rate is an upper bound, and the pressure can be several powers of ten off, so any etching, onset or end of growth there is unsure. Each functional takes free Ni(tmeda)Cl2 at its own lowest spin, with 0 unpaired electrons in rev-vdW-DF2, but 2 in r²SCAN+rVV10 and 2 in RPBE. On the face they all began from rev-vdW-DF2's spin, so one that favours another may bind it too weakly, by up to several tenths of an eV.", "rev-vdW-DF2": 623.0, "r²SCAN+rVV10": 723.0, "optB88-vdW": 673.0, "RPBE": 848.0}, {"member": "NiCl2", "note": "For this halide the functionals may err downhill. rev-vdW-DF2's enthalpy of NiCl2(g) → Ni(s) + Cl2(g) at 25 °C is 0.29 eV, 63% under CCSD(T)'s 0.78 (which uses the metal's measured sublimation), and optB88-vdW's is near it. So their growth, above all by the precursor alone, may be false or begin too cold. Any metal from the precursor by itself grows at this compound face's rates, though it would soon cover the face, so such growth may be false. In rev-vdW-DF2 NiCl2's dose is over 10,000 times its vapour pressure at 50 to 275 °C, so it would probably just condense there. The model doesn't let it, so any growth there may be false.", "rev-vdW-DF2": 448.0, "r²SCAN+rVV10": 923.0, "optB88-vdW": 498.0, "RPBE": 898.0}, {"member": "NiCp(NO)", "note": "No temperature can be given in rev-vdW-DF2, r²SCAN+rVV10, optB88-vdW and RPBE. With shared crowding, 798 K. As the precursor lands, a ligand already lets go of much of its hold on the metal, so its binding includes that, and its first barriers aren't those of the whole molecule. Whether a search finds such a form is partly chance, and can make similar precursors' binding differ by over 2 eV. The precursor's carbon has no sink in the model's main runs, so any that stays shuts the face, and limits the growth by assumption. A lack of deposition by the precursor alone, or a window's upper end, is therefore no sign that it's stable. In the other limit, if its carbon can also become graphite with no barrier, which may be too easy, the precursor alone first goes on depositing at 475 °C in rev-vdW-DF2. Only bare C atoms and chains become graphite, so any other fragments can jam the face, and delay that by over 100 K."}, {"member": "NiCp2", "note": "No temperature can be given in rev-vdW-DF2, r²SCAN+rVV10, optB88-vdW and RPBE. With shared crowding, 798 K. The precursor's carbon has no sink in the model's main runs, so any that stays shuts the face, and limits the growth by assumption. A lack of deposition by the precursor alone, or a window's upper end, is therefore no sign that it's stable. In the other limit, if its carbon can also become graphite with no barrier, which may be too easy, the precursor alone first goes on depositing at 450 °C in rev-vdW-DF2. Only bare C atoms and chains become graphite, so any other fragments can jam the face, and delay that by over 100 K."}], "agreement": {"margin": 25.0, "all methods but RPBE": {"on_each_member's_sign": {"agree": 10, "disagree": 0}, "on_each_pair's_order": {"agree": 29, "disagree": 4, "too_close_to_tell": 12}}, "all methods": {"on_each_member's_sign": {"agree": 10, "disagree": 0}, "on_each_pair's_order": {"agree": 29, "disagree": 4, "too_close_to_tell": 12}}, "r²SCAN+rVV10 against rev-vdW-DF2": {"on_each_member's_sign": {"agree": 9, "disagree": 0}, "on_each_pair's_order": {"agree": 27, "disagree": 3, "too_close_to_tell": 6}, "mean_difference": 83.3, "mean_absolute_difference_as_percent_of_the_mean_size": 19.4, "mean_absolute_difference_in_changes_between_members_as_percent_of_their_mean_size": 89.2}, "optB88-vdW against rev-vdW-DF2": {"on_each_member's_sign": {"agree": 10, "disagree": 0}, "on_each_pair's_order": {"agree": 32, "disagree": 1, "too_close_to_tell": 12}, "mean_difference": -5.0, "mean_absolute_difference_as_percent_of_the_mean_size": 6.5, "mean_absolute_difference_in_changes_between_members_as_percent_of_their_mean_size": 37.4}, "RPBE against rev-vdW-DF2": {"on_each_member's_sign": {"agree": 5, "disagree": 0}, "on_each_pair's_order": {"agree": 8, "disagree": 1, "too_close_to_tell": 1}, "mean_difference": 130.0, "mean_absolute_difference_as_percent_of_the_mean_size": 33.1, "mean_absolute_difference_in_changes_between_members_as_percent_of_their_mean_size": 162.1}}}, {"quantity": "the lowest temperature at which one dose of the precursor by itself leaves a C atom a nm² in broken ligands, in K", "methods_and_checks": ["Our own mean-field simulations of thermal ALD on one face of the film, every 25 °C from 50 to 650 °C, with rate constants from plane-wave DFT: rev-vdW-DF2's structures and vibrations, and each functional's single points. Doses are 10 Pa of the precursor for 2 s and 100 Pa of each co-reactant for 10 s. optB88-vdW is close kin to rev-vdW-DF2, and RPBE has no dispersion, which can give a molecule a false barrier to landing. The model has only the film's own surface and buries free carbon only where a quantity says so, so it can miss the decomposition that ends a real window. It assumes that by-products never return, so that an uphill cycle can run, that a dose of Si or B limits itself, and that just one layer of a compound film can react in a cycle, and mixes freely. It also assumes that H and a co-reactant's own species don't crowd the precursor's, though in DFT's layers they do. Many windows rest on that, so a note gives rev-vdW-DF2's value with shared crowding where it differs. Each cycle has its own list of steps, whose choice can change a carbon-bearing precursor's growth hundreds of times, and decide whether there is any. A full layer can jam, since a step's products need their whole size in it, which can give a false lack of growth. Growth can be very sensitive to those sizes: making one residue 7% smaller cut one cycle's a hundredfold, and giving fragments that differ only in H their own sizes, in place of one, moved some onsets by over 200 K, in several functionals alike. Growth counts as the film's where it's near its composition, the precursor doesn't go on depositing with its residues, and no one foreign solid stays favoured, with over one atom a nm² of its foreign elements on the face, through all the doses (in unlimited growth, the precursor's) of the last cycle, or of most of the last ones where they swing. One usually is after some dose, so a real film may be impure. Growth doesn't count as self-limited where a longer dose of the precursor, or of a co-reactant with Al or Zn, was found to raise the deposit steeply, to several layers. All four functionals put every checked deposition from a halide, a carbonyl or RuO4 too far uphill, by about half of its enthalpy's mean size, so a lack of growth, or etching, may be false even where they agree. This model missed our pass mark against published processes (70% of each outcome right, and temperatures within 50 K, better than guessing their median and 75% in order). So did an earlier version, whose cases guided its changes. It ran at its own doses, on flat faces, and is fitted to no case, but wasn't built blind to any. Growth counted, self-limited or not, at any temperature that the paper tried, unless one foreign solid stayed favoured. The figures are rev-vdW-DF2's. Its new cases are too few for a pass. Of 6 processes that grew the metal, it grew it in 3, but all of those are just old cases with one more dose. In 6 that grew an oxide or a nitride, it grew no metal, but nothing else either. For 7 precursors, its temperatures of decomposition were a mean 219 K from the published ones (42% of the absolute temperature; +162 K with its sign), or 120 K (23%; +40 K) if their carbon can become graphite, against 85 K for guessing their median. Many of the published ones are only upper bounds, and one is disputed. On the old cases, which are no test of the changes, it grew the metal in 19 of the 24 that did (RPBE in 4, and rev-vdW-DF2 in 2 if every adsorbate crowds every other), and wrongly in 3 of the 11 that didn't. It was off by 78 K (16%; +58 K) in 18 lowest reported temperatures of growth, against 47 K for guessing, and by 267 K (50%; +255 K) in 8 of decomposition, or 126 K (24%; +37 K) with graphite, against 86 K. Temperatures outside 50 to 650 °C count as those ends, and without graphite 9 of the 15 precursors didn't decompose below 650 °C. Most of the processes that grew the metal burn the ligands of Ru, Rh or Ir, and none confirms the model's growth from a chloride, or of a silicide or an aluminide. The model also missed our pass mark on published processes for Co, Cu, Ni, Pt, W and four nitrides, with no silicide or aluminide among them. They were listed beforehand, but the model was then changed after runs on closely related cycles, and a few weren't calculated. In rev-vdW-DF2 it grew the metal in 13 of 15 that did (7 if every adsorbate crowds every other, and 4 in RPBE), though two of those were only a Cu precursor's own decomposition. The count stayed at 13 until more of nitrogen's steps were added, which made it 14, but that came after these results had been seen, so the gain is no test. It grew the metal in just 2 of 12 more that had been set aside as poorer tests. It grew a conducting nitride in 2 of 10 that did, and only from 450 °C. Of 28 that gave an oxide, another nitride or nothing, it wrongly grew the conductor in 11 (4 with that crowding), and nothing in 14. With O₂ or O₃ as the only co-reactant, all 12 processes of Co, Cu, Ni and W really gave oxides, but it gave the metal in 7. It was off by a mean 122 K (23% of the absolute temperature; +89 K with its sign) in 11 lowest reported temperatures of growth, most of all on the nitrides, against 79 K for guessing their median. In 11 temperatures of decomposition, many only bounds and none on Cu or Ni, it was off by 264 K (51%; +264 K), or 135 K (26%; +84 K) with graphite, against 66 K. Those figures count as 650 °C the 2 that didn't grow below that, and the 7 that didn't decompose (1 with graphite)."], "members": [{"member": "Ni(CH2CHCH2)2", "note": "Perhaps lower in rev-vdW-DF2, r²SCAN+rVV10, optB88-vdW and RPBE. Any metal from the precursor by itself grows at this compound face's rates, though it would soon cover the face, so such growth may be false. At 225 °C in optB88-vdW the deposit rises in step with the precursor's dose, though the precursor alone deposits almost nothing. That run has only the shared steps, and may crowd the precursor's own O, N or Si differently, so either result may be false. As the precursor lands, a ligand already lets go of much of its hold on the metal, so its binding includes that, and its first barriers aren't those of the whole molecule. Whether a search finds such a form is partly chance, and can make similar precursors' binding differ by over 2 eV. The precursor's carbon has no sink in the model's main runs, so any that stays shuts the face, and limits the growth by assumption. A lack of deposition by the precursor alone, or a window's upper end, is therefore no sign that it's stable. In the other limit, if its carbon can also become graphite with no barrier, which may be too easy, the precursor alone first goes on depositing at 125 °C in rev-vdW-DF2. Only bare C atoms and chains become graphite, so any other fragments can jam the face, and delay that by over 100 K.", "rev-vdW-DF2": 323.0, "r²SCAN+rVV10": 323.0, "optB88-vdW": 323.0, "RPBE": 323.0}, {"member": "Ni(CH2CHCH2)Cp", "note": "Perhaps lower in rev-vdW-DF2, r²SCAN+rVV10, optB88-vdW and RPBE. Any metal from the precursor by itself grows at this compound face's rates, though it would soon cover the face, so such growth may be false. As the precursor lands, a ligand already lets go of much of its hold on the metal, so its binding includes that, and its first barriers aren't those of the whole molecule. Whether a search finds such a form is partly chance, and can make similar precursors' binding differ by over 2 eV. The precursor's carbon has no sink in the model's main runs, so any that stays shuts the face, and limits the growth by assumption. A lack of deposition by the precursor alone, or a window's upper end, is therefore no sign that it's stable. In the other limit, if its carbon can also become graphite with no barrier, which may be too easy, the precursor alone first goes on depositing at 475 °C in rev-vdW-DF2. Only bare C atoms and chains become graphite, so any other fragments can jam the face, and delay that by over 100 K.", "rev-vdW-DF2": 323.0, "r²SCAN+rVV10": 323.0, "optB88-vdW": 323.0, "RPBE": 323.0}, {"member": "Ni(CO)4", "note": "None up to 923 K in rev-vdW-DF2, r²SCAN+rVV10, optB88-vdW and RPBE. Any metal from the precursor by itself grows at this compound face's rates, though it would soon cover the face, so such growth may be false. The precursor's carbon has no sink in the model's main runs, so any that stays shuts the face, and limits the growth by assumption. A lack of deposition by the precursor alone, or a window's upper end, is therefore no sign that it's stable. In the other limit, if its carbon can also become graphite with no barrier, which may be too easy, the precursor alone first goes on depositing at 50 °C in rev-vdW-DF2. Only bare C atoms and chains become graphite, so any other fragments can jam the face, and delay that by over 100 K."}, {"member": "Ni(EtCp)2", "note": "None up to 923 K in RPBE. Perhaps lower in rev-vdW-DF2, r²SCAN+rVV10 and optB88-vdW. Any metal from the precursor by itself grows at this compound face's rates, though it would soon cover the face, so such growth may be false. At 600 to 625 °C in rev-vdW-DF2 the deposit rises in step with the precursor's dose, though the precursor alone deposits almost nothing. That run has only the shared steps, and may crowd the precursor's own O, N or Si differently, so either result may be false. The precursor's carbon has no sink in the model's main runs, so any that stays shuts the face, and limits the growth by assumption. A lack of deposition by the precursor alone, or a window's upper end, is therefore no sign that it's stable. In the other limit, if its carbon can also become graphite with no barrier, which may be too easy, the precursor alone first goes on depositing at 225 °C in rev-vdW-DF2. Only bare C atoms and chains become graphite, so any other fragments can jam the face, and delay that by over 100 K.", "rev-vdW-DF2": 323.0, "r²SCAN+rVV10": 323.0, "optB88-vdW": 323.0}, {"member": "Ni(Me-amd)2", "note": "Perhaps lower in rev-vdW-DF2, r²SCAN+rVV10, optB88-vdW and RPBE. Any metal from the precursor by itself grows at this compound face's rates, though it would soon cover the face, so such growth may be false. As the precursor lands, a ligand already lets go of much of its hold on the metal, so its binding includes that, and its first barriers aren't those of the whole molecule. Whether a search finds such a form is partly chance, and can make similar precursors' binding differ by over 2 eV. The precursor's carbon has no sink in the model's main runs, so any that stays shuts the face, and limits the growth by assumption. A lack of deposition by the precursor alone, or a window's upper end, is therefore no sign that it's stable. In the other limit, if its carbon can also become graphite with no barrier, which may be too easy, the precursor alone first goes on depositing at 50 °C in rev-vdW-DF2. Only bare C atoms and chains become graphite, so any other fragments can jam the face, and delay that by over 100 K.", "rev-vdW-DF2": 323.0, "r²SCAN+rVV10": 323.0, "optB88-vdW": 323.0, "RPBE": 323.0}, {"member": "Ni(dmap)2", "note": "None up to 923 K in RPBE. Perhaps lower in rev-vdW-DF2, r²SCAN+rVV10 and optB88-vdW. With shared crowding, 373 K. Any metal from the precursor by itself grows at this compound face's rates, though it would soon cover the face, so such growth may be false. The precursor's carbon has no sink in the model's main runs, so any that stays shuts the face, and limits the growth by assumption. A lack of deposition by the precursor alone, or a window's upper end, is therefore no sign that it's stable. In the other limit, if its carbon can also become graphite with no barrier, which may be too easy, the precursor alone first goes on depositing at 425 °C in rev-vdW-DF2. Only bare C atoms and chains become graphite, so any other fragments can jam the face, and delay that by over 100 K.", "rev-vdW-DF2": 323.0, "r²SCAN+rVV10": 323.0, "optB88-vdW": 323.0}, {"member": "Ni(iPr-amd)2", "note": "None up to 923 K in RPBE. Perhaps lower in rev-vdW-DF2, r²SCAN+rVV10 and optB88-vdW. Any metal from the precursor by itself grows at this compound face's rates, though it would soon cover the face, so such growth may be false. The precursor's carbon has no sink in the model's main runs, so any that stays shuts the face, and limits the growth by assumption. A lack of deposition by the precursor alone, or a window's upper end, is therefore no sign that it's stable. In the other limit, if its carbon can also become graphite with no barrier, which may be too easy, the precursor alone first goes on depositing at 200 °C in rev-vdW-DF2. Only bare C atoms and chains become graphite, so any other fragments can jam the face, and delay that by over 100 K.", "rev-vdW-DF2": 323.0, "r²SCAN+rVV10": 323.0, "optB88-vdW": 323.0}, {"member": "Ni(iPr-dad)2", "note": "None up to 923 K in RPBE. Perhaps lower in rev-vdW-DF2. Any metal from the precursor by itself grows at this compound face's rates, though it would soon cover the face, so such growth may be false. At 250 to 275 °C in optB88-vdW the deposit rises in step with the precursor's dose, though the precursor alone deposits almost nothing. That run has only the shared steps, and may crowd the precursor's own O, N or Si differently, so either result may be false. The precursor's carbon has no sink in the model's main runs, so any that stays shuts the face, and limits the growth by assumption. A lack of deposition by the precursor alone, or a window's upper end, is therefore no sign that it's stable. In the other limit, if its carbon can also become graphite with no barrier, which may be too easy, the precursor alone first goes on depositing at 225 °C in rev-vdW-DF2. Only bare C atoms and chains become graphite, so any other fragments can jam the face, and delay that by over 100 K.", "rev-vdW-DF2": 323.0, "r²SCAN+rVV10": 348.0, "optB88-vdW": 348.0}, {"member": "Ni(tmeda)Cl2", "note": "None up to 923 K in RPBE. With shared crowding, 698 K. Any metal from the precursor by itself grows at this compound face's rates, though it would soon cover the face, so such growth may be false. The precursor's carbon has no sink in the model's main runs, so any that stays shuts the face, and limits the growth by assumption. A lack of deposition by the precursor alone, or a window's upper end, is therefore no sign that it's stable. In the other limit, if its carbon can also become graphite with no barrier, which may be too easy, the precursor alone first goes on depositing at 350 °C in rev-vdW-DF2. Only bare C atoms and chains become graphite, so any other fragments can jam the face, and delay that by over 100 K. NiCl2 leaves as fast as its vapour pressure in the model allows at 350 to 375 °C in r²SCAN+rVV10. That rate is an upper bound, and the pressure can be several powers of ten off, so any etching, onset or end of growth there is unsure. Each functional takes free Ni(tmeda)Cl2 at its own lowest spin, with 0 unpaired electrons in rev-vdW-DF2, but 2 in r²SCAN+rVV10 and 2 in RPBE. On the face they all began from rev-vdW-DF2's spin, so one that favours another may bind it too weakly, by up to several tenths of an eV.", "rev-vdW-DF2": 598.0, "r²SCAN+rVV10": 598.0, "optB88-vdW": 648.0}, {"member": "NiCp(NO)", "note": "With shared crowding, 473 K. As the precursor lands, a ligand already lets go of much of its hold on the metal, so its binding includes that, and its first barriers aren't those of the whole molecule. Whether a search finds such a form is partly chance, and can make similar precursors' binding differ by over 2 eV. The precursor's carbon has no sink in the model's main runs, so any that stays shuts the face, and limits the growth by assumption. A lack of deposition by the precursor alone, or a window's upper end, is therefore no sign that it's stable. In the other limit, if its carbon can also become graphite with no barrier, which may be too easy, the precursor alone first goes on depositing at 475 °C in rev-vdW-DF2. Only bare C atoms and chains become graphite, so any other fragments can jam the face, and delay that by over 100 K.", "rev-vdW-DF2": 398.0, "r²SCAN+rVV10": 423.0, "optB88-vdW": 373.0, "RPBE": 373.0}, {"member": "NiCp2", "note": "None up to 923 K in RPBE. Perhaps lower in rev-vdW-DF2, r²SCAN+rVV10 and optB88-vdW. With shared crowding, 373 K. The precursor's carbon has no sink in the model's main runs, so any that stays shuts the face, and limits the growth by assumption. A lack of deposition by the precursor alone, or a window's upper end, is therefore no sign that it's stable. In the other limit, if its carbon can also become graphite with no barrier, which may be too easy, the precursor alone first goes on depositing at 450 °C in rev-vdW-DF2. Only bare C atoms and chains become graphite, so any other fragments can jam the face, and delay that by over 100 K.", "rev-vdW-DF2": 323.0, "r²SCAN+rVV10": 323.0, "optB88-vdW": 323.0}], "agreement": {"margin": 25.0, "all methods but RPBE": {"on_each_member's_sign": {"agree": 10, "disagree": 0}, "on_each_pair's_order": {"agree": 16, "disagree": 0, "too_close_to_tell": 29}}, "all methods": {"on_each_member's_sign": {"agree": 10, "disagree": 0}, "on_each_pair's_order": {"agree": 16, "disagree": 0, "too_close_to_tell": 29}}, "r²SCAN+rVV10 against rev-vdW-DF2": {"on_each_member's_sign": {"agree": 10, "disagree": 0}, "on_each_pair's_order": {"agree": 17, "disagree": 0, "too_close_to_tell": 28}, "mean_difference": 5.0, "mean_absolute_difference_as_percent_of_the_mean_size": 1.4, "mean_absolute_difference_in_changes_between_members_as_percent_of_their_mean_size": 13.3}, "optB88-vdW against rev-vdW-DF2": {"on_each_member's_sign": {"agree": 10, "disagree": 0}, "on_each_pair's_order": {"agree": 16, "disagree": 0, "too_close_to_tell": 29}, "mean_difference": 5.0, "mean_absolute_difference_as_percent_of_the_mean_size": 2.8, "mean_absolute_difference_in_changes_between_members_as_percent_of_their_mean_size": 28.3}, "RPBE against rev-vdW-DF2": {"on_each_member's_sign": {"agree": 4, "disagree": 0}, "on_each_pair's_order": {"agree": 3, "disagree": 0, "too_close_to_tell": 3}, "mean_difference": -6.25, "mean_absolute_difference_as_percent_of_the_mean_size": 1.8, "mean_absolute_difference_in_changes_between_members_as_percent_of_their_mean_size": 33.3}}}, {"quantity": "the lowest temperature at which the precursor by itself goes on depositing if its carbon can also become graphite with no barrier, in K", "methods_and_checks": ["Our own mean-field simulations of thermal ALD on one face of the film, every 25 °C from 50 to 650 °C, with rate constants from plane-wave DFT: rev-vdW-DF2's structures and vibrations, and each functional's single points. Doses are 10 Pa of the precursor for 2 s and 100 Pa of each co-reactant for 10 s. optB88-vdW is close kin to rev-vdW-DF2, and RPBE has no dispersion, which can give a molecule a false barrier to landing. The model has only the film's own surface and buries free carbon only where a quantity says so, so it can miss the decomposition that ends a real window. It assumes that by-products never return, so that an uphill cycle can run, that a dose of Si or B limits itself, and that just one layer of a compound film can react in a cycle, and mixes freely. It also assumes that H and a co-reactant's own species don't crowd the precursor's, though in DFT's layers they do. Many windows rest on that, so a note gives rev-vdW-DF2's value with shared crowding where it differs. Each cycle has its own list of steps, whose choice can change a carbon-bearing precursor's growth hundreds of times, and decide whether there is any. A full layer can jam, since a step's products need their whole size in it, which can give a false lack of growth. Growth can be very sensitive to those sizes: making one residue 7% smaller cut one cycle's a hundredfold, and giving fragments that differ only in H their own sizes, in place of one, moved some onsets by over 200 K, in several functionals alike. Growth counts as the film's where it's near its composition, the precursor doesn't go on depositing with its residues, and no one foreign solid stays favoured, with over one atom a nm² of its foreign elements on the face, through all the doses (in unlimited growth, the precursor's) of the last cycle, or of most of the last ones where they swing. One usually is after some dose, so a real film may be impure. Growth doesn't count as self-limited where a longer dose of the precursor, or of a co-reactant with Al or Zn, was found to raise the deposit steeply, to several layers. All four functionals put every checked deposition from a halide, a carbonyl or RuO4 too far uphill, by about half of its enthalpy's mean size, so a lack of growth, or etching, may be false even where they agree. This model missed our pass mark against published processes (70% of each outcome right, and temperatures within 50 K, better than guessing their median and 75% in order). So did an earlier version, whose cases guided its changes. It ran at its own doses, on flat faces, and is fitted to no case, but wasn't built blind to any. Growth counted, self-limited or not, at any temperature that the paper tried, unless one foreign solid stayed favoured. The figures are rev-vdW-DF2's. Its new cases are too few for a pass. Of 6 processes that grew the metal, it grew it in 3, but all of those are just old cases with one more dose. In 6 that grew an oxide or a nitride, it grew no metal, but nothing else either. For 7 precursors, its temperatures of decomposition were a mean 219 K from the published ones (42% of the absolute temperature; +162 K with its sign), or 120 K (23%; +40 K) if their carbon can become graphite, against 85 K for guessing their median. Many of the published ones are only upper bounds, and one is disputed. On the old cases, which are no test of the changes, it grew the metal in 19 of the 24 that did (RPBE in 4, and rev-vdW-DF2 in 2 if every adsorbate crowds every other), and wrongly in 3 of the 11 that didn't. It was off by 78 K (16%; +58 K) in 18 lowest reported temperatures of growth, against 47 K for guessing, and by 267 K (50%; +255 K) in 8 of decomposition, or 126 K (24%; +37 K) with graphite, against 86 K. Temperatures outside 50 to 650 °C count as those ends, and without graphite 9 of the 15 precursors didn't decompose below 650 °C. Most of the processes that grew the metal burn the ligands of Ru, Rh or Ir, and none confirms the model's growth from a chloride, or of a silicide or an aluminide. The model also missed our pass mark on published processes for Co, Cu, Ni, Pt, W and four nitrides, with no silicide or aluminide among them. They were listed beforehand, but the model was then changed after runs on closely related cycles, and a few weren't calculated. In rev-vdW-DF2 it grew the metal in 13 of 15 that did (7 if every adsorbate crowds every other, and 4 in RPBE), though two of those were only a Cu precursor's own decomposition. The count stayed at 13 until more of nitrogen's steps were added, which made it 14, but that came after these results had been seen, so the gain is no test. It grew the metal in just 2 of 12 more that had been set aside as poorer tests. It grew a conducting nitride in 2 of 10 that did, and only from 450 °C. Of 28 that gave an oxide, another nitride or nothing, it wrongly grew the conductor in 11 (4 with that crowding), and nothing in 14. With O₂ or O₃ as the only co-reactant, all 12 processes of Co, Cu, Ni and W really gave oxides, but it gave the metal in 7. It was off by a mean 122 K (23% of the absolute temperature; +89 K with its sign) in 11 lowest reported temperatures of growth, most of all on the nitrides, against 79 K for guessing their median. In 11 temperatures of decomposition, many only bounds and none on Cu or Ni, it was off by 264 K (51%; +264 K), or 135 K (26%; +84 K) with graphite, against 66 K. Those figures count as 650 °C the 2 that didn't grow below that, and the 7 that didn't decompose (1 with graphite)."], "members": [{"member": "Ni(CH2CHCH2)2", "note": "With shared crowding, 323 K. Any metal from the precursor by itself grows at this compound face's rates, though it would soon cover the face, so such growth may be false. At 225 °C in optB88-vdW the deposit rises in step with the precursor's dose, though the precursor alone deposits almost nothing. That run has only the shared steps, and may crowd the precursor's own O, N or Si differently, so either result may be false. As the precursor lands, a ligand already lets go of much of its hold on the metal, so its binding includes that, and its first barriers aren't those of the whole molecule. Whether a search finds such a form is partly chance, and can make similar precursors' binding differ by over 2 eV. The precursor's carbon has no sink in the model's main runs, so any that stays shuts the face, and limits the growth by assumption. A lack of deposition by the precursor alone, or a window's upper end, is therefore no sign that it's stable. In the other limit, if its carbon can also become graphite with no barrier, which may be too easy, the precursor alone first goes on depositing at 125 °C in rev-vdW-DF2. Only bare C atoms and chains become graphite, so any other fragments can jam the face, and delay that by over 100 K.", "rev-vdW-DF2": 398.0, "r²SCAN+rVV10": 423.0, "optB88-vdW": 398.0, "RPBE": 373.0}, {"member": "Ni(CH2CHCH2)Cp", "note": "With shared crowding, 673 K. Any metal from the precursor by itself grows at this compound face's rates, though it would soon cover the face, so such growth may be false. As the precursor lands, a ligand already lets go of much of its hold on the metal, so its binding includes that, and its first barriers aren't those of the whole molecule. Whether a search finds such a form is partly chance, and can make similar precursors' binding differ by over 2 eV. The precursor's carbon has no sink in the model's main runs, so any that stays shuts the face, and limits the growth by assumption. A lack of deposition by the precursor alone, or a window's upper end, is therefore no sign that it's stable. In the other limit, if its carbon can also become graphite with no barrier, which may be too easy, the precursor alone first goes on depositing at 475 °C in rev-vdW-DF2. Only bare C atoms and chains become graphite, so any other fragments can jam the face, and delay that by over 100 K.", "rev-vdW-DF2": 748.0, "r²SCAN+rVV10": 773.0, "optB88-vdW": 748.0, "RPBE": 748.0}, {"member": "Ni(CO)4", "note": "Perhaps lower in rev-vdW-DF2, r²SCAN+rVV10, optB88-vdW and RPBE. Any metal from the precursor by itself grows at this compound face's rates, though it would soon cover the face, so such growth may be false. The precursor's carbon has no sink in the model's main runs, so any that stays shuts the face, and limits the growth by assumption. A lack of deposition by the precursor alone, or a window's upper end, is therefore no sign that it's stable. In the other limit, if its carbon can also become graphite with no barrier, which may be too easy, the precursor alone first goes on depositing at 50 °C in rev-vdW-DF2. Only bare C atoms and chains become graphite, so any other fragments can jam the face, and delay that by over 100 K.", "rev-vdW-DF2": 323.0, "r²SCAN+rVV10": 323.0, "optB88-vdW": 323.0, "RPBE": 323.0}, {"member": "Ni(EtCp)2", "note": "No temperature can be given in RPBE. Any metal from the precursor by itself grows at this compound face's rates, though it would soon cover the face, so such growth may be false. At 600 to 625 °C in rev-vdW-DF2 the deposit rises in step with the precursor's dose, though the precursor alone deposits almost nothing. That run has only the shared steps, and may crowd the precursor's own O, N or Si differently, so either result may be false. The precursor's carbon has no sink in the model's main runs, so any that stays shuts the face, and limits the growth by assumption. A lack of deposition by the precursor alone, or a window's upper end, is therefore no sign that it's stable. In the other limit, if its carbon can also become graphite with no barrier, which may be too easy, the precursor alone first goes on depositing at 225 °C in rev-vdW-DF2. Only bare C atoms and chains become graphite, so any other fragments can jam the face, and delay that by over 100 K.", "rev-vdW-DF2": 498.0, "r²SCAN+rVV10": 748.0, "optB88-vdW": 498.0}, {"member": "Ni(Me-amd)2", "note": "Perhaps lower in rev-vdW-DF2, r²SCAN+rVV10, optB88-vdW and RPBE. Any metal from the precursor by itself grows at this compound face's rates, though it would soon cover the face, so such growth may be false. As the precursor lands, a ligand already lets go of much of its hold on the metal, so its binding includes that, and its first barriers aren't those of the whole molecule. Whether a search finds such a form is partly chance, and can make similar precursors' binding differ by over 2 eV. The precursor's carbon has no sink in the model's main runs, so any that stays shuts the face, and limits the growth by assumption. A lack of deposition by the precursor alone, or a window's upper end, is therefore no sign that it's stable. In the other limit, if its carbon can also become graphite with no barrier, which may be too easy, the precursor alone first goes on depositing at 50 °C in rev-vdW-DF2. Only bare C atoms and chains become graphite, so any other fragments can jam the face, and delay that by over 100 K.", "rev-vdW-DF2": 323.0, "r²SCAN+rVV10": 323.0, "optB88-vdW": 323.0, "RPBE": 323.0}, {"member": "Ni(dmap)2", "note": "With shared crowding, 323 K. Any metal from the precursor by itself grows at this compound face's rates, though it would soon cover the face, so such growth may be false. The precursor's carbon has no sink in the model's main runs, so any that stays shuts the face, and limits the growth by assumption. A lack of deposition by the precursor alone, or a window's upper end, is therefore no sign that it's stable. In the other limit, if its carbon can also become graphite with no barrier, which may be too easy, the precursor alone first goes on depositing at 425 °C in rev-vdW-DF2. Only bare C atoms and chains become graphite, so any other fragments can jam the face, and delay that by over 100 K.", "rev-vdW-DF2": 698.0, "r²SCAN+rVV10": 748.0, "optB88-vdW": 698.0, "RPBE": 923.0}, {"member": "Ni(iPr-amd)2", "note": "No temperature can be given in RPBE. Perhaps lower in optB88-vdW. With shared crowding, 323 K. Any metal from the precursor by itself grows at this compound face's rates, though it would soon cover the face, so such growth may be false. The precursor's carbon has no sink in the model's main runs, so any that stays shuts the face, and limits the growth by assumption. A lack of deposition by the precursor alone, or a window's upper end, is therefore no sign that it's stable. In the other limit, if its carbon can also become graphite with no barrier, which may be too easy, the precursor alone first goes on depositing at 200 °C in rev-vdW-DF2. Only bare C atoms and chains become graphite, so any other fragments can jam the face, and delay that by over 100 K.", "rev-vdW-DF2": 473.0, "r²SCAN+rVV10": 548.0, "optB88-vdW": 323.0}, {"member": "Ni(iPr-dad)2", "note": "No temperature can be given in RPBE. Any metal from the precursor by itself grows at this compound face's rates, though it would soon cover the face, so such growth may be false. At 250 to 275 °C in optB88-vdW the deposit rises in step with the precursor's dose, though the precursor alone deposits almost nothing. That run has only the shared steps, and may crowd the precursor's own O, N or Si differently, so either result may be false. The precursor's carbon has no sink in the model's main runs, so any that stays shuts the face, and limits the growth by assumption. A lack of deposition by the precursor alone, or a window's upper end, is therefore no sign that it's stable. In the other limit, if its carbon can also become graphite with no barrier, which may be too easy, the precursor alone first goes on depositing at 225 °C in rev-vdW-DF2. Only bare C atoms and chains become graphite, so any other fragments can jam the face, and delay that by over 100 K.", "rev-vdW-DF2": 498.0, "r²SCAN+rVV10": 523.0, "optB88-vdW": 473.0}, {"member": "Ni(tmeda)Cl2", "note": "With shared crowding, 673 K. Any metal from the precursor by itself grows at this compound face's rates, though it would soon cover the face, so such growth may be false. The precursor's carbon has no sink in the model's main runs, so any that stays shuts the face, and limits the growth by assumption. A lack of deposition by the precursor alone, or a window's upper end, is therefore no sign that it's stable. In the other limit, if its carbon can also become graphite with no barrier, which may be too easy, the precursor alone first goes on depositing at 350 °C in rev-vdW-DF2. Only bare C atoms and chains become graphite, so any other fragments can jam the face, and delay that by over 100 K. NiCl2 leaves as fast as its vapour pressure in the model allows at 350 to 375 °C in r²SCAN+rVV10. That rate is an upper bound, and the pressure can be several powers of ten off, so any etching, onset or end of growth there is unsure. Each functional takes free Ni(tmeda)Cl2 at its own lowest spin, with 0 unpaired electrons in rev-vdW-DF2, but 2 in r²SCAN+rVV10 and 2 in RPBE. On the face they all began from rev-vdW-DF2's spin, so one that favours another may bind it too weakly, by up to several tenths of an eV.", "rev-vdW-DF2": 623.0, "r²SCAN+rVV10": 723.0, "optB88-vdW": 673.0, "RPBE": 848.0}, {"member": "NiCp(NO)", "note": "With shared crowding, 723 K. As the precursor lands, a ligand already lets go of much of its hold on the metal, so its binding includes that, and its first barriers aren't those of the whole molecule. Whether a search finds such a form is partly chance, and can make similar precursors' binding differ by over 2 eV. The precursor's carbon has no sink in the model's main runs, so any that stays shuts the face, and limits the growth by assumption. A lack of deposition by the precursor alone, or a window's upper end, is therefore no sign that it's stable. In the other limit, if its carbon can also become graphite with no barrier, which may be too easy, the precursor alone first goes on depositing at 475 °C in rev-vdW-DF2. Only bare C atoms and chains become graphite, so any other fragments can jam the face, and delay that by over 100 K.", "rev-vdW-DF2": 748.0, "r²SCAN+rVV10": 748.0, "optB88-vdW": 748.0, "RPBE": 698.0}, {"member": "NiCp2", "note": "No temperature can be given in RPBE. With shared crowding, 748 K. The precursor's carbon has no sink in the model's main runs, so any that stays shuts the face, and limits the growth by assumption. A lack of deposition by the precursor alone, or a window's upper end, is therefore no sign that it's stable. In the other limit, if its carbon can also become graphite with no barrier, which may be too easy, the precursor alone first goes on depositing at 450 °C in rev-vdW-DF2. Only bare C atoms and chains become graphite, so any other fragments can jam the face, and delay that by over 100 K.", "rev-vdW-DF2": 723.0, "r²SCAN+rVV10": 748.0, "optB88-vdW": 723.0}], "agreement": {"margin": 25.0, "all methods but RPBE": {"on_each_member's_sign": {"agree": 11, "disagree": 0}, "on_each_pair's_order": {"agree": 34, "disagree": 1, "too_close_to_tell": 20}}, "all methods": {"on_each_member's_sign": {"agree": 11, "disagree": 0}, "on_each_pair's_order": {"agree": 33, "disagree": 5, "too_close_to_tell": 17}}, "r²SCAN+rVV10 against rev-vdW-DF2": {"on_each_member's_sign": {"agree": 11, "disagree": 0}, "on_each_pair's_order": {"agree": 37, "disagree": 0, "too_close_to_tell": 18}, "mean_difference": 52.3, "mean_absolute_difference_as_percent_of_the_mean_size": 9.5, "mean_absolute_difference_in_changes_between_members_as_percent_of_their_mean_size": 35.8}, "optB88-vdW against rev-vdW-DF2": {"on_each_member's_sign": {"agree": 11, "disagree": 0}, "on_each_pair's_order": {"agree": 43, "disagree": 1, "too_close_to_tell": 11}, "mean_difference": -11.4, "mean_absolute_difference_as_percent_of_the_mean_size": 3.7, "mean_absolute_difference_in_changes_between_members_as_percent_of_their_mean_size": 20.5}, "RPBE against rev-vdW-DF2": {"on_each_member's_sign": {"agree": 7, "disagree": 0}, "on_each_pair's_order": {"agree": 15, "disagree": 4, "too_close_to_tell": 2}, "mean_difference": 53.6, "mean_absolute_difference_as_percent_of_the_mean_size": 13.6, "mean_absolute_difference_in_changes_between_members_as_percent_of_their_mean_size": 54.6}}}, {"quantity": "the width of the film's window of self-limited growth up to 400 °C, in K (25 for each temperature in it)", "methods_and_checks": ["Our own mean-field simulations of thermal ALD on one face of the film, every 25 °C from 50 to 650 °C, with rate constants from plane-wave DFT: rev-vdW-DF2's structures and vibrations, and each functional's single points. Doses are 10 Pa of the precursor for 2 s and 100 Pa of each co-reactant for 10 s. optB88-vdW is close kin to rev-vdW-DF2, and RPBE has no dispersion, which can give a molecule a false barrier to landing. The model has only the film's own surface and buries free carbon only where a quantity says so, so it can miss the decomposition that ends a real window. It assumes that by-products never return, so that an uphill cycle can run, that a dose of Si or B limits itself, and that just one layer of a compound film can react in a cycle, and mixes freely. It also assumes that H and a co-reactant's own species don't crowd the precursor's, though in DFT's layers they do. Many windows rest on that, so a note gives rev-vdW-DF2's value with shared crowding where it differs. Each cycle has its own list of steps, whose choice can change a carbon-bearing precursor's growth hundreds of times, and decide whether there is any. A full layer can jam, since a step's products need their whole size in it, which can give a false lack of growth. Growth can be very sensitive to those sizes: making one residue 7% smaller cut one cycle's a hundredfold, and giving fragments that differ only in H their own sizes, in place of one, moved some onsets by over 200 K, in several functionals alike. Growth counts as the film's where it's near its composition, the precursor doesn't go on depositing with its residues, and no one foreign solid stays favoured, with over one atom a nm² of its foreign elements on the face, through all the doses (in unlimited growth, the precursor's) of the last cycle, or of most of the last ones where they swing. One usually is after some dose, so a real film may be impure. Growth doesn't count as self-limited where a longer dose of the precursor, or of a co-reactant with Al or Zn, was found to raise the deposit steeply, to several layers. All four functionals put every checked deposition from a halide, a carbonyl or RuO4 too far uphill, by about half of its enthalpy's mean size, so a lack of growth, or etching, may be false even where they agree. This model missed our pass mark against published processes (70% of each outcome right, and temperatures within 50 K, better than guessing their median and 75% in order). So did an earlier version, whose cases guided its changes. It ran at its own doses, on flat faces, and is fitted to no case, but wasn't built blind to any. Growth counted, self-limited or not, at any temperature that the paper tried, unless one foreign solid stayed favoured. The figures are rev-vdW-DF2's. Its new cases are too few for a pass. Of 6 processes that grew the metal, it grew it in 3, but all of those are just old cases with one more dose. In 6 that grew an oxide or a nitride, it grew no metal, but nothing else either. For 7 precursors, its temperatures of decomposition were a mean 219 K from the published ones (42% of the absolute temperature; +162 K with its sign), or 120 K (23%; +40 K) if their carbon can become graphite, against 85 K for guessing their median. Many of the published ones are only upper bounds, and one is disputed. On the old cases, which are no test of the changes, it grew the metal in 19 of the 24 that did (RPBE in 4, and rev-vdW-DF2 in 2 if every adsorbate crowds every other), and wrongly in 3 of the 11 that didn't. It was off by 78 K (16%; +58 K) in 18 lowest reported temperatures of growth, against 47 K for guessing, and by 267 K (50%; +255 K) in 8 of decomposition, or 126 K (24%; +37 K) with graphite, against 86 K. Temperatures outside 50 to 650 °C count as those ends, and without graphite 9 of the 15 precursors didn't decompose below 650 °C. Most of the processes that grew the metal burn the ligands of Ru, Rh or Ir, and none confirms the model's growth from a chloride, or of a silicide or an aluminide. The model also missed our pass mark on published processes for Co, Cu, Ni, Pt, W and four nitrides, with no silicide or aluminide among them. They were listed beforehand, but the model was then changed after runs on closely related cycles, and a few weren't calculated. In rev-vdW-DF2 it grew the metal in 13 of 15 that did (7 if every adsorbate crowds every other, and 4 in RPBE), though two of those were only a Cu precursor's own decomposition. The count stayed at 13 until more of nitrogen's steps were added, which made it 14, but that came after these results had been seen, so the gain is no test. It grew the metal in just 2 of 12 more that had been set aside as poorer tests. It grew a conducting nitride in 2 of 10 that did, and only from 450 °C. Of 28 that gave an oxide, another nitride or nothing, it wrongly grew the conductor in 11 (4 with that crowding), and nothing in 14. With O₂ or O₃ as the only co-reactant, all 12 processes of Co, Cu, Ni and W really gave oxides, but it gave the metal in 7. It was off by a mean 122 K (23% of the absolute temperature; +89 K with its sign) in 11 lowest reported temperatures of growth, most of all on the nitrides, against 79 K for guessing their median. In 11 temperatures of decomposition, many only bounds and none on Cu or Ni, it was off by 264 K (51%; +264 K), or 135 K (26%; +84 K) with graphite, against 66 K. Those figures count as 650 °C the 2 that didn't grow below that, and the 7 that didn't decompose (1 with graphite)."], "members": [{"member": "Ni(CH2CHCH2)2", "note": "Any metal from the precursor by itself grows at this compound face's rates, though it would soon cover the face, so such growth may be false. At 225 °C in optB88-vdW the deposit rises in step with the precursor's dose, though the precursor alone deposits almost nothing. That run has only the shared steps, and may crowd the precursor's own O, N or Si differently, so either result may be false. As the precursor lands, a ligand already lets go of much of its hold on the metal, so its binding includes that, and its first barriers aren't those of the whole molecule. Whether a search finds such a form is partly chance, and can make similar precursors' binding differ by over 2 eV. The precursor's carbon has no sink in the model's main runs, so any that stays shuts the face, and limits the growth by assumption. A lack of deposition by the precursor alone, or a window's upper end, is therefore no sign that it's stable. In the other limit, if its carbon can also become graphite with no barrier, which may be too easy, the precursor alone first goes on depositing at 125 °C in rev-vdW-DF2. Only bare C atoms and chains become graphite, so any other fragments can jam the face, and delay that by over 100 K. Growth counts as self-limited at 150 to 200 °C in optB88-vdW, though it's unlimited at a lower temperature. Only thresholds tell the two apart, so it may still rise in step with the dose. At 150 °C in optB88-vdW the cycles don't settle, but swing, and their mean is given. Such swings need the model's uniform layer, and may not be real. In rev-vdW-DF2 at 225 to 300 °C a dose converts or removes nearly all of the main solid in the one layer within reach, so with a deeper reach it might go on. Near or below the simulated amounts of Si* and SiCl*, DFT's layers rebuild the face or react, so their saturation is unsure, and a real face may go on reacting.", "rev-vdW-DF2": 0.0, "r²SCAN+rVV10": 0.0, "optB88-vdW": 0.0, "RPBE": 0.0}, {"member": "Ni(CH2CHCH2)Cp", "note": "Any metal from the precursor by itself grows at this compound face's rates, though it would soon cover the face, so such growth may be false. As the precursor lands, a ligand already lets go of much of its hold on the metal, so its binding includes that, and its first barriers aren't those of the whole molecule. Whether a search finds such a form is partly chance, and can make similar precursors' binding differ by over 2 eV. The precursor's carbon has no sink in the model's main runs, so any that stays shuts the face, and limits the growth by assumption. A lack of deposition by the precursor alone, or a window's upper end, is therefore no sign that it's stable. In the other limit, if its carbon can also become graphite with no barrier, which may be too easy, the precursor alone first goes on depositing at 475 °C in rev-vdW-DF2. Only bare C atoms and chains become graphite, so any other fragments can jam the face, and delay that by over 100 K. Near or below the simulated amounts of Si* and SiCl*, DFT's layers rebuild the face or react, so their saturation is unsure, and a real face may go on reacting.", "rev-vdW-DF2": 0.0, "r²SCAN+rVV10": 0.0, "optB88-vdW": 0.0, "RPBE": 0.0}, {"member": "Ni(CO)4", "note": "Any metal from the precursor by itself grows at this compound face's rates, though it would soon cover the face, so such growth may be false. The precursor's carbon has no sink in the model's main runs, so any that stays shuts the face, and limits the growth by assumption. A lack of deposition by the precursor alone, or a window's upper end, is therefore no sign that it's stable. In the other limit, if its carbon can also become graphite with no barrier, which may be too easy, the precursor alone first goes on depositing at 50 °C in rev-vdW-DF2. Only bare C atoms and chains become graphite, so any other fragments can jam the face, and delay that by over 100 K. Near or below the simulated amounts of Si* and SiCl*, DFT's layers rebuild the face or react, so their saturation is unsure, and a real face may go on reacting.", "rev-vdW-DF2": 0.0, "r²SCAN+rVV10": 0.0, "optB88-vdW": 0.0, "RPBE": 0.0}, {"member": "Ni(EtCp)2", "note": "Any metal from the precursor by itself grows at this compound face's rates, though it would soon cover the face, so such growth may be false. At 600 to 625 °C in rev-vdW-DF2 the deposit rises in step with the precursor's dose, though the precursor alone deposits almost nothing. That run has only the shared steps, and may crowd the precursor's own O, N or Si differently, so either result may be false. The precursor's carbon has no sink in the model's main runs, so any that stays shuts the face, and limits the growth by assumption. A lack of deposition by the precursor alone, or a window's upper end, is therefore no sign that it's stable. In the other limit, if its carbon can also become graphite with no barrier, which may be too easy, the precursor alone first goes on depositing at 225 °C in rev-vdW-DF2. Only bare C atoms and chains become graphite, so any other fragments can jam the face, and delay that by over 100 K. Growth counts as self-limited at 425 to 550 °C in rev-vdW-DF2, though it's unlimited at a lower temperature. Only thresholds tell the two apart, so it may still rise in step with the dose. At 250 °C in rev-vdW-DF2 the cycles don't settle, but swing, and their mean is given. Such swings need the model's uniform layer, and may not be real. Near or below the simulated amounts of Si* and SiCl*, DFT's layers rebuild the face or react, so their saturation is unsure, and a real face may go on reacting.", "rev-vdW-DF2": 0.0, "r²SCAN+rVV10": 0.0, "optB88-vdW": 0.0, "RPBE": 0.0}, {"member": "Ni(Me-amd)2", "note": "Any metal from the precursor by itself grows at this compound face's rates, though it would soon cover the face, so such growth may be false. As the precursor lands, a ligand already lets go of much of its hold on the metal, so its binding includes that, and its first barriers aren't those of the whole molecule. Whether a search finds such a form is partly chance, and can make similar precursors' binding differ by over 2 eV. The precursor's carbon has no sink in the model's main runs, so any that stays shuts the face, and limits the growth by assumption. A lack of deposition by the precursor alone, or a window's upper end, is therefore no sign that it's stable. In the other limit, if its carbon can also become graphite with no barrier, which may be too easy, the precursor alone first goes on depositing at 50 °C in rev-vdW-DF2. Only bare C atoms and chains become graphite, so any other fragments can jam the face, and delay that by over 100 K. Near or below the simulated amounts of Si* and SiCl*, DFT's layers rebuild the face or react, so their saturation is unsure, and a real face may go on reacting.", "rev-vdW-DF2": 0.0, "r²SCAN+rVV10": 0.0, "optB88-vdW": 0.0, "RPBE": 0.0}, {"member": "Ni(PF3)4", "note": "Any metal from the precursor by itself grows at this compound face's rates, though it would soon cover the face, so such growth may be false. Near or below the simulated amounts of F*, Si* and SiCl*, DFT's layers rebuild the face or react, so their saturation is unsure, and a real face may go on reacting.", "rev-vdW-DF2": 0.0, "r²SCAN+rVV10": 0.0, "optB88-vdW": 0.0, "RPBE": 0.0}, {"member": "Ni(dmap)2", "note": "Any metal from the precursor by itself grows at this compound face's rates, though it would soon cover the face, so such growth may be false. The precursor's carbon has no sink in the model's main runs, so any that stays shuts the face, and limits the growth by assumption. A lack of deposition by the precursor alone, or a window's upper end, is therefore no sign that it's stable. In the other limit, if its carbon can also become graphite with no barrier, which may be too easy, the precursor alone first goes on depositing at 425 °C in rev-vdW-DF2. Only bare C atoms and chains become graphite, so any other fragments can jam the face, and delay that by over 100 K. Near or below the simulated amounts of Si* and SiCl*, DFT's layers rebuild the face or react, so their saturation is unsure, and a real face may go on reacting.", "rev-vdW-DF2": 0.0, "r²SCAN+rVV10": 0.0, "optB88-vdW": 0.0, "RPBE": 0.0}, {"member": "Ni(iPr-amd)2", "note": "Any metal from the precursor by itself grows at this compound face's rates, though it would soon cover the face, so such growth may be false. The precursor's carbon has no sink in the model's main runs, so any that stays shuts the face, and limits the growth by assumption. A lack of deposition by the precursor alone, or a window's upper end, is therefore no sign that it's stable. In the other limit, if its carbon can also become graphite with no barrier, which may be too easy, the precursor alone first goes on depositing at 200 °C in rev-vdW-DF2. Only bare C atoms and chains become graphite, so any other fragments can jam the face, and delay that by over 100 K. Growth counts as self-limited at 175 to 200 °C in optB88-vdW, though it's unlimited at a lower temperature. Only thresholds tell the two apart, so it may still rise in step with the dose. At 100, 150 to 200 and 300 °C in optB88-vdW the cycles don't settle, but swing, and their mean is given. Such swings need the model's uniform layer, and may not be real. In rev-vdW-DF2 at 175 to 300 °C a dose converts or removes nearly all of the main solid in the one layer within reach, so with a deeper reach it might go on. Near or below the simulated amounts of Si* and SiCl*, DFT's layers rebuild the face or react, so their saturation is unsure, and a real face may go on reacting.", "rev-vdW-DF2": 0.0, "r²SCAN+rVV10": 0.0, "optB88-vdW": 0.0, "RPBE": 0.0}, {"member": "Ni(iPr-dad)2", "note": "Any metal from the precursor by itself grows at this compound face's rates, though it would soon cover the face, so such growth may be false. At 250 to 275 °C in optB88-vdW the deposit rises in step with the precursor's dose, though the precursor alone deposits almost nothing. That run has only the shared steps, and may crowd the precursor's own O, N or Si differently, so either result may be false. The precursor's carbon has no sink in the model's main runs, so any that stays shuts the face, and limits the growth by assumption. A lack of deposition by the precursor alone, or a window's upper end, is therefore no sign that it's stable. In the other limit, if its carbon can also become graphite with no barrier, which may be too easy, the precursor alone first goes on depositing at 225 °C in rev-vdW-DF2. Only bare C atoms and chains become graphite, so any other fragments can jam the face, and delay that by over 100 K. Growth counts as self-limited at 525 to 650 °C in r²SCAN+rVV10; 225 °C in optB88-vdW, though it's unlimited at a lower temperature. Only thresholds tell the two apart, so it may still rise in step with the dose. Near or below the simulated amounts of Si* and SiCl*, DFT's layers rebuild the face or react, so their saturation is unsure, and a real face may go on reacting.", "rev-vdW-DF2": 0.0, "r²SCAN+rVV10": 0.0, "optB88-vdW": 0.0, "RPBE": 0.0}, {"member": "Ni(tmeda)Cl2", "note": "With shared crowding, 100 K. Any metal from the precursor by itself grows at this compound face's rates, though it would soon cover the face, so such growth may be false. The precursor's carbon has no sink in the model's main runs, so any that stays shuts the face, and limits the growth by assumption. A lack of deposition by the precursor alone, or a window's upper end, is therefore no sign that it's stable. In the other limit, if its carbon can also become graphite with no barrier, which may be too easy, the precursor alone first goes on depositing at 350 °C in rev-vdW-DF2. Only bare C atoms and chains become graphite, so any other fragments can jam the face, and delay that by over 100 K. NiCl2 leaves as fast as its vapour pressure in the model allows at 350 to 375 °C in r²SCAN+rVV10. That rate is an upper bound, and the pressure can be several powers of ten off, so any etching, onset or end of growth there is unsure. Each functional takes free Ni(tmeda)Cl2 at its own lowest spin, with 0 unpaired electrons in rev-vdW-DF2, but 2 in r²SCAN+rVV10 and 2 in RPBE. On the face they all began from rev-vdW-DF2's spin, so one that favours another may bind it too weakly, by up to several tenths of an eV. In rev-vdW-DF2 at 50 to 400 °C a dose converts or removes nearly all of the main solid in the one layer within reach, so with a deeper reach it might go on. Near or below the simulated amounts of Si*, DFT's layers rebuild the face or react, so their saturation is unsure, and a real face may go on reacting.", "rev-vdW-DF2": 0.0, "r²SCAN+rVV10": 0.0, "optB88-vdW": 0.0, "RPBE": 0.0}, {"member": "NiCl2", "note": "With shared crowding, 125 K. For this halide the functionals may err downhill. rev-vdW-DF2's enthalpy of NiCl2(g) → Ni(s) + Cl2(g) at 25 °C is 0.29 eV, 63% under CCSD(T)'s 0.78 (which uses the metal's measured sublimation), and optB88-vdW's is near it. So their growth, above all by the precursor alone, may be false or begin too cold. Any metal from the precursor by itself grows at this compound face's rates, though it would soon cover the face, so such growth may be false. In rev-vdW-DF2 NiCl2's dose is over 10,000 times its vapour pressure at 50 to 275 °C, so it would probably just condense there. The model doesn't let it, so any growth there may be false. Growth counts as self-limited at 450 to 650 °C in RPBE, though it's unlimited at a lower temperature. Only thresholds tell the two apart, so it may still rise in step with the dose. In rev-vdW-DF2 at 50 to 400 °C a dose converts or removes nearly all of the main solid in the one layer within reach, so with a deeper reach it might go on. Near or below the simulated amounts of Si*, DFT's layers rebuild the face or react, so their saturation is unsure, and a real face may go on reacting.", "rev-vdW-DF2": 0.0, "r²SCAN+rVV10": 0.0, "optB88-vdW": 0.0, "RPBE": 0.0}, {"member": "NiCp(NO)", "note": "As the precursor lands, a ligand already lets go of much of its hold on the metal, so its binding includes that, and its first barriers aren't those of the whole molecule. Whether a search finds such a form is partly chance, and can make similar precursors' binding differ by over 2 eV. The precursor's carbon has no sink in the model's main runs, so any that stays shuts the face, and limits the growth by assumption. A lack of deposition by the precursor alone, or a window's upper end, is therefore no sign that it's stable. In the other limit, if its carbon can also become graphite with no barrier, which may be too easy, the precursor alone first goes on depositing at 475 °C in rev-vdW-DF2. Only bare C atoms and chains become graphite, so any other fragments can jam the face, and delay that by over 100 K. Near or below the simulated amounts of Si* and SiCl*, DFT's layers rebuild the face or react, so their saturation is unsure, and a real face may go on reacting.", "rev-vdW-DF2": 0.0, "r²SCAN+rVV10": 0.0, "optB88-vdW": 0.0, "RPBE": 0.0}, {"member": "NiCp2", "note": "The precursor's carbon has no sink in the model's main runs, so any that stays shuts the face, and limits the growth by assumption. A lack of deposition by the precursor alone, or a window's upper end, is therefore no sign that it's stable. In the other limit, if its carbon can also become graphite with no barrier, which may be too easy, the precursor alone first goes on depositing at 450 °C in rev-vdW-DF2. Only bare C atoms and chains become graphite, so any other fragments can jam the face, and delay that by over 100 K. Near or below the simulated amounts of Si* and SiCl*, DFT's layers rebuild the face or react, so their saturation is unsure, and a real face may go on reacting.", "rev-vdW-DF2": 0.0, "r²SCAN+rVV10": 0.0, "optB88-vdW": 0.0, "RPBE": 0.0}], "agreement": {"margin": 25.0, "all methods but RPBE": {"on_each_member's_sign": {"agree": 0, "disagree": 0, "too_close_to_tell": 13}, "on_each_pair's_order": {"agree": 0, "disagree": 0, "too_close_to_tell": 78}}, "all methods": {"on_each_member's_sign": {"agree": 0, "disagree": 0, "too_close_to_tell": 13}, "on_each_pair's_order": {"agree": 0, "disagree": 0, "too_close_to_tell": 78}}, "r²SCAN+rVV10 against rev-vdW-DF2": {"on_each_member's_sign": {"agree": 0, "disagree": 0, "too_close_to_tell": 13}, "on_each_pair's_order": {"agree": 0, "disagree": 0, "too_close_to_tell": 78}, "mean_difference": 0.0, "mean_absolute_difference_as_percent_of_the_mean_size": null, "mean_absolute_difference_in_changes_between_members_as_percent_of_their_mean_size": null}, "optB88-vdW against rev-vdW-DF2": {"on_each_member's_sign": {"agree": 0, "disagree": 0, "too_close_to_tell": 13}, "on_each_pair's_order": {"agree": 0, "disagree": 0, "too_close_to_tell": 78}, "mean_difference": 0.0, "mean_absolute_difference_as_percent_of_the_mean_size": null, "mean_absolute_difference_in_changes_between_members_as_percent_of_their_mean_size": null}, "RPBE against rev-vdW-DF2": {"on_each_member's_sign": {"agree": 0, "disagree": 0, "too_close_to_tell": 13}, "on_each_pair's_order": {"agree": 0, "disagree": 0, "too_close_to_tell": 78}, "mean_difference": 0.0, "mean_absolute_difference_as_percent_of_the_mean_size": null, "mean_absolute_difference_in_changes_between_members_as_percent_of_their_mean_size": null}}}]}